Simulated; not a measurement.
{"series": "Diffusion of O along grain boundaries of Ti (hcp)", "what_changes": "the boundary", "about": "These values are gathered from the members' own records, and the series may have further members that aren't given here. A pair of members is compared in the methods that have both. The methods disagree on it if two put it in opposite orders, each by more than any stated margin, and it's otherwise too close to tell if one is within that margin. Signs are counted likewise. A percentage is null where the mean size is within the margin. Agreement between methods doesn't show that they're right.", "quantities": [{"quantity": "activation energy in the easiest direction, in eV", "methods_and_checks": ["r²SCAN forms and saddles in the DFT code, from a learned potential's search, with the other methods as single points on those structures, scaled to their own lattices. They're at 0 K, with one defect in a small periodic cell. Each activation energy counts from the lowest state in its own cell, so a boundary that binds the mover can have a higher one than the crystal and still carry more. H, B, C, N and O were made to travel only as interstitials. This sort missed its lab check, of activation energies in metals. Differences between guests in one metal were off by 0.41 eV, or 148% of their measured size. Differences between metals' self-diffusion were off by 0.50 eV, or 54% of their measured size. Most guests' measurements are of the triple product, which includes segregation, and were compared with the route's top over the guest in the perfect crystal. The median of three of our higher-energy boundaries stood for a polycrystal. Each was taken in its easiest direction, though a real polycrystal needs the harder ones too."], "members": [{"member": "(10-11)[1-210] symmetric tilt boundary", "r²SCAN": 1.99, "PBEsol": 1.89, "RPBE": 1.73}, {"member": "(11-21)[1-100] symmetric tilt boundary", "r²SCAN": 1.76, "PBEsol": 1.93, "RPBE": 2.14}, {"member": "(10-12)[1-210] symmetric tilt boundary", "note": "For O on a site, at the boundary: in r²SCAN, the cell without the defect is magnetic, which may be an artefact. For O as an interstitial, at the boundary: in r²SCAN, the cell without the defect is magnetic, which may be an artefact. For O as an interstitial, at the boundary: the final single point at its highest point along [1-210] is magnetic, which lowers it by 0.06 eV in r²SCAN, and it wasn't relaxed in that state.", "r²SCAN": 1.49, "PBEsol": 1.41, "RPBE": 1.27}], "agreement": {"margin": 0.05, "all methods": {"on_each_member's_sign": {"agree": 3, "disagree": 0}, "on_each_pair's_order": {"agree": 2, "disagree": 1}}, "PBEsol against r²SCAN": {"on_each_member's_sign": {"agree": 3, "disagree": 0}, "on_each_pair's_order": {"agree": 2, "disagree": 0, "too_close_to_tell": 1}, "mean_difference": -0.00333, "mean_absolute_difference_as_percent_of_the_mean_size": 6.7, "mean_absolute_difference_in_changes_between_members_as_percent_of_their_mean_size": 54.0}, "RPBE against r²SCAN": {"on_each_member's_sign": {"agree": 3, "disagree": 0}, "on_each_pair's_order": {"agree": 2, "disagree": 1}, "mean_difference": -0.0333, "mean_absolute_difference_as_percent_of_the_mean_size": 16.4, "mean_absolute_difference_in_changes_between_members_as_percent_of_their_mean_size": 128.0}}}, {"quantity": "segregation energy of the lowest state, in eV (negative where it's bound)", "methods_and_checks": ["r²SCAN forms and saddles in the DFT code, from a learned potential's search, with the other methods as single points on those structures, scaled to their own lattices. They're at 0 K, with one defect in a small periodic cell. Each activation energy counts from the lowest state in its own cell, so a boundary that binds the mover can have a higher one than the crystal and still carry more. H, B, C, N and O were made to travel only as interstitials. This sort missed its lab check, of activation energies in metals. Differences between guests in one metal were off by 0.41 eV, or 148% of their measured size. Differences between metals' self-diffusion were off by 0.50 eV, or 54% of their measured size. Most guests' measurements are of the triple product, which includes segregation, and were compared with the route's top over the guest in the perfect crystal. The median of three of our higher-energy boundaries stood for a polycrystal. Each was taken in its easiest direction, though a real polycrystal needs the harder ones too."], "members": [{"member": "(10-11)[1-210] symmetric tilt boundary", "r²SCAN": -0.04, "PBEsol": -0.05, "RPBE": -0.04}, {"member": "(11-21)[1-100] symmetric tilt boundary", "r²SCAN": 0.02, "PBEsol": -0.04, "RPBE": -0.09}, {"member": "(10-12)[1-210] symmetric tilt boundary", "note": "For O on a site, at the boundary: in r²SCAN, the cell without the defect is magnetic, which may be an artefact. For O as an interstitial, at the boundary: in r²SCAN, the cell without the defect is magnetic, which may be an artefact. For O as an interstitial, at the boundary: the final single point at its highest point along [1-210] is magnetic, which lowers it by 0.06 eV in r²SCAN, and it wasn't relaxed in that state.", "r²SCAN": -0.1, "PBEsol": -0.08, "RPBE": -0.09}], "agreement": {"margin": 0.05, "all methods": {"on_each_member's_sign": {"agree": 1, "disagree": 0, "too_close_to_tell": 2}, "on_each_pair's_order": {"agree": 0, "disagree": 0, "too_close_to_tell": 3}}, "PBEsol against r²SCAN": {"on_each_member's_sign": {"agree": 1, "disagree": 0, "too_close_to_tell": 2}, "on_each_pair's_order": {"agree": 0, "disagree": 0, "too_close_to_tell": 3}, "mean_difference": -0.0167, "mean_absolute_difference_as_percent_of_the_mean_size": 56.2, "mean_absolute_difference_in_changes_between_members_as_percent_of_their_mean_size": 66.7}, "RPBE against r²SCAN": {"on_each_member's_sign": {"agree": 1, "disagree": 0, "too_close_to_tell": 2}, "on_each_pair's_order": {"agree": 0, "disagree": 0, "too_close_to_tell": 3}, "mean_difference": -0.0333, "mean_absolute_difference_as_percent_of_the_mean_size": 75.0, "mean_absolute_difference_in_changes_between_members_as_percent_of_their_mean_size": 100.0}}}, {"quantity": "activation energy in the easiest direction less the perfect crystal's, in eV", "methods_and_checks": ["r²SCAN forms and saddles in the DFT code, from a learned potential's search, with the other methods as single points on those structures, scaled to their own lattices. They're at 0 K, with one defect in a small periodic cell. Each activation energy counts from the lowest state in its own cell, so a boundary that binds the mover can have a higher one than the crystal and still carry more. H, B, C, N and O were made to travel only as interstitials. This sort missed its lab check, of activation energies in metals. Differences between guests in one metal were off by 0.41 eV, or 148% of their measured size. Differences between metals' self-diffusion were off by 0.50 eV, or 54% of their measured size. Most guests' measurements are of the triple product, which includes segregation, and were compared with the route's top over the guest in the perfect crystal. The median of three of our higher-energy boundaries stood for a polycrystal. Each was taken in its easiest direction, though a real polycrystal needs the harder ones too."], "members": [{"member": "(10-11)[1-210] symmetric tilt boundary", "r²SCAN": -0.26, "PBEsol": -0.31, "RPBE": -0.2}, {"member": "(11-21)[1-100] symmetric tilt boundary", "r²SCAN": -0.5, "PBEsol": -0.27, "RPBE": 0.2}, {"member": "(10-12)[1-210] symmetric tilt boundary", "note": "For O on a site, at the boundary: in r²SCAN, the cell without the defect is magnetic, which may be an artefact. For O as an interstitial, at the boundary: in r²SCAN, the cell without the defect is magnetic, which may be an artefact. For O as an interstitial, at the boundary: the final single point at its highest point along [1-210] is magnetic, which lowers it by 0.06 eV in r²SCAN, and it wasn't relaxed in that state.", "r²SCAN": -0.77, "PBEsol": -0.79, "RPBE": -0.67}], "agreement": {"margin": 0.05, "all methods": {"on_each_member's_sign": {"agree": 2, "disagree": 1}, "on_each_pair's_order": {"agree": 2, "disagree": 1}}, "PBEsol against r²SCAN": {"on_each_member's_sign": {"agree": 3, "disagree": 0}, "on_each_pair's_order": {"agree": 2, "disagree": 0, "too_close_to_tell": 1}, "mean_difference": 0.0533, "mean_absolute_difference_as_percent_of_the_mean_size": 19.6, "mean_absolute_difference_in_changes_between_members_as_percent_of_their_mean_size": 54.9}, "RPBE against r²SCAN": {"on_each_member's_sign": {"agree": 2, "disagree": 1}, "on_each_pair's_order": {"agree": 2, "disagree": 1}, "mean_difference": 0.287, "mean_absolute_difference_as_percent_of_the_mean_size": 56.2, "mean_absolute_difference_in_changes_between_members_as_percent_of_their_mean_size": 125.5}}}, {"quantity": "activation energy of that mover's dilute flux in the easiest direction less the perfect crystal's, in eV (with the segregation energy counted)", "methods_and_checks": ["r²SCAN forms and saddles in the DFT code, from a learned potential's search, with the other methods as single points on those structures, scaled to their own lattices. They're at 0 K, with one defect in a small periodic cell. Each activation energy counts from the lowest state in its own cell, so a boundary that binds the mover can have a higher one than the crystal and still carry more. H, B, C, N and O were made to travel only as interstitials. This sort missed its lab check, of activation energies in metals. Differences between guests in one metal were off by 0.41 eV, or 148% of their measured size. Differences between metals' self-diffusion were off by 0.50 eV, or 54% of their measured size. Most guests' measurements are of the triple product, which includes segregation, and were compared with the route's top over the guest in the perfect crystal. The median of three of our higher-energy boundaries stood for a polycrystal. Each was taken in its easiest direction, though a real polycrystal needs the harder ones too."], "members": [{"member": "(10-11)[1-210] symmetric tilt boundary", "r²SCAN": -0.31, "PBEsol": -0.36, "RPBE": -0.24}, {"member": "(11-21)[1-100] symmetric tilt boundary", "r²SCAN": -0.48, "PBEsol": -0.31, "RPBE": 0.12}, {"member": "(10-12)[1-210] symmetric tilt boundary", "note": "For O on a site, at the boundary: in r²SCAN, the cell without the defect is magnetic, which may be an artefact. For O as an interstitial, at the boundary: in r²SCAN, the cell without the defect is magnetic, which may be an artefact. For O as an interstitial, at the boundary: the final single point at its highest point along [1-210] is magnetic, which lowers it by 0.06 eV in r²SCAN, and it wasn't relaxed in that state.", "r²SCAN": -0.86, "PBEsol": -0.87, "RPBE": -0.75}], "agreement": {"margin": 0.05, "all methods": {"on_each_member's_sign": {"agree": 2, "disagree": 1}, "on_each_pair's_order": {"agree": 2, "disagree": 1}}, "PBEsol against r²SCAN": {"on_each_member's_sign": {"agree": 3, "disagree": 0}, "on_each_pair's_order": {"agree": 2, "disagree": 0, "too_close_to_tell": 1}, "mean_difference": 0.0367, "mean_absolute_difference_as_percent_of_the_mean_size": 13.9, "mean_absolute_difference_in_changes_between_members_as_percent_of_their_mean_size": 40.0}, "RPBE against r²SCAN": {"on_each_member's_sign": {"agree": 2, "disagree": 1}, "on_each_pair's_order": {"agree": 2, "disagree": 1}, "mean_difference": 0.26, "mean_absolute_difference_as_percent_of_the_mean_size": 47.3, "mean_absolute_difference_in_changes_between_members_as_percent_of_their_mean_size": 96.4}}}]}